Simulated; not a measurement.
{"title": "Diffusion of B through Nb, as an interstitial", "series": ["B in elemental metals, between the sites", "Light impurities in Nb, between the sites"], "method": "Plane-wave PAW DFT in VASP 6.6.1, in a neutral periodic cell of the ideal crystal, of fixed size, with no spin–orbit coupling. The supercells have no spin, though PBEsol tested the guest's main structures for a moment. The learned potentials PET-OMat-S 1.0 and PET-MAD-S 1.6 proposed structures and shaped the optimiser's steps, and give none of the values. r²SCAN relaxed them with quicker settings: a coarse 2×2×2 k-mesh, a smearing of 0.2 eV, a cutoff of 400 eV, and softer PAW datasets, some with fewer semicore shells. Those also gave the guest's force constants, by central differences with the host held still. Its final energies are single points at 500 eV, with the recommended or harder datasets, on a 4×4×4 mesh in the coarse mesh's density (Harris's energy), extrapolated from a smearing of 0.1 eV to none. For those each structure was given any symmetry that it had within 0.1 Å, and stretched to those datasets' lattice, which was relaxed at 800 eV. r²SCAN+rVV10, PBEsol and RPBE gave single points at those structures on the coarse mesh, stretched to each one's own lattice (for r²SCAN+rVV10 only to first order, by the pressure), and take r²SCAN's correction for the mesh and its force constants. Each relaxed its own gases and elements.", "search": "Between them the potentials found 4 forms and tried 34 paths. r²SCAN's runs on those that could matter numbered 5 for single points, 1 for relaxations and 1 for searches for saddles. Each new saddle that converged was followed down to its ends. Twenty random cases were searched again, harder and from another seed but with the same potentials. They gave no path that was over 0.02 eV (1%) lower. The guest may push out a host atom that stays near, but the crystal has no other defect. In a real film, grain boundaries are often much faster than the lattice.", "definitions": "A migration barrier is the highest saddle of the lowest path found on which the guest can travel without end in those directions, over its lowest form. Directions are on the conventional cell's three axes. The diffusivity is a lone interstitial's, from harmonic transition-state theory for each hop found, summed over the crystal's network of them. It counts only the guest's own vibrations, and leaves out the host's, tunnelling, recrossing, expansion, melting and changes of phase. The theory fails where a barrier is under a few kT, and an error of 0.1 eV is 0.75 decades at 400 °C. The activation energy and D₀ are those of the tangent to ln D against 1/kT. The permeability is the interstitials' steady flux times a film's thickness, with 1 bar of each named gas on one side and no guest on the other. It assumes a dilute solution, surfaces in equilibrium with the gases, and that no compound of the guest forms, so under a reactive gas it's only a coefficient, to be scaled down to the guest's real activity. A relaxation volume is the defect's swelling of the crystal at a fixed shape: the rise in the cell's pressure times its volume, over the bulk modulus for an even scaling of the perfect crystal. A free crystal's can differ much where the crystal is anisotropic or its atoms shift under pressure, and a small one even in sign. The strain energy is roughly what the even swelling would release, and hasn't been taken off.", "known_errors": "The main method was set against measurements of B, C, N or O in metals, few of which are the metals of chips: 17 activation energies were off by 11% on average (0.16 eV, at worst 0.59, and 8 too high), and their changes between hosts by 43%, with the right sign in 26 of the 27 large ones; 14 diffusivities were off by 1.3 decades on average (at worst 2.8, and 2 too high). That missed our marks for the diffusivities. Any other quantity here is unchecked. In tests, a still finer mesh moved barriers by up to 0.04 eV (3%) in eight cases, harder datasets at 600 eV by up to 0.01 eV (1%) in six, and a self-consistent density by as much in five. The fine mesh's own correction can be 0.2 eV (about 10%), so the path that the coarse one chose may not be quite the lowest. The cell's size wasn't tested. Relaxation volumes come from the coarse mesh, and were up to 12% off for five interstitials, and probably about 20% for copper's vacancy, though one doubtful test gave 50%. A hop that seemed to lie well under the highest had only one single point, which can miss its top.", "host": {"name": "Nb", "structure": "body-centred cubic", "space_group": "Im-3m (229)", "r²SCAN lattice constants, Å": [3.302, 3.302, 3.302], "r²SCAN bulk modulus, under a uniform stretch with no relaxation, GPa": 174, "supercell": "108 sites, about 14 Å or more from their images"}, "traps": "In r²SCAN, a vacancy binds this guest by 1.37 eV. Such traps lower the effective diffusivity, but not the steady permeation by interstitials.", "values": {"migration barrier in all three dimensions, eV": {"static": {"r²SCAN": 0.86, "r²SCAN+rVV10": 0.86, "PBEsol": 0.89, "RPBE": 0.87}, "with zero-point energies": {"r²SCAN": 0.83, "r²SCAN+rVV10": 0.83, "PBEsol": 0.85, "RPBE": 0.83}}, "agreement": "r²SCAN, r²SCAN+rVV10, PBEsol and RPBE put the lowest static barrier from 0.86 to 0.89 eV, a spread of 3% of r²SCAN's value.", "diffusivity": {"log₁₀ D, with D in m²/s": {"100 °C": {"r²SCAN": -18.1, "r²SCAN+rVV10": -18.2, "PBEsol": -18.5, "RPBE": -18.2}, "400 °C": {"r²SCAN": -13.0, "r²SCAN+rVV10": -13.0, "PBEsol": -13.2, "RPBE": -13.0}, "800 °C": {"r²SCAN": -10.6, "r²SCAN+rVV10": -10.6, "PBEsol": -10.7, "RPBE": -10.6}}, "activation energy at 400 °C, eV": {"r²SCAN": 0.86, "r²SCAN+rVV10": 0.86, "PBEsol": 0.88, "RPBE": 0.86}, "log₁₀ D₀ at 400 °C, with D₀ in m²/s": {"r²SCAN": -6.6, "r²SCAN+rVV10": -6.6, "PBEsol": -6.6, "RPBE": -6.6}}, "log₁₀ of the permeability, in atoms m⁻¹ s⁻¹": {"under B₂H₆ and H₂": {"100 °C": {"r²SCAN": 18.2, "r²SCAN+rVV10": 18.9, "PBEsol": 15.6, "RPBE": 16.7}, "400 °C": {"r²SCAN": 22.4, "r²SCAN+rVV10": 22.8, "PBEsol": 21.0, "RPBE": 21.6}, "800 °C": {"r²SCAN": 24.6, "r²SCAN+rVV10": 24.8, "PBEsol": 23.6, "RPBE": 24.0}}}}, "the lowest form, in r²SCAN": {"form": "The guest lies 1.66 Å from the nearest site, which is one of Nb.", "guest's nearest atoms' distances, Å": {"Nb": [2.14, 2.14, 2.29, 2.29, 2.29, 2.29]}, "guest's Bader charge, e": -1.54, "guest's Bader volume, Å³": 11.3, "quanta of the guest's vibrations, meV": [64, 64, 92], "relaxation volume, Å³": 10.9, "strain energy of the fixed cell, eV": 0.03, "atoms around the guest (x y z from it, Å)": "Nb -2.14 0.00 0.00; Nb 2.14 0.00 0.00; Nb 0.00 -1.62 -1.62; Nb 0.00 1.62 -1.62; Nb 0.00 -1.62 1.62; Nb 0.00 1.62 1.62; Nb 1.68 0.00 -3.29; Nb 1.68 -3.29 0.00"}, "the highest saddle for travel in all three dimensions, in r²SCAN": {"on a hop in which": "the guest moves 1.66 Å", "form": "The guest lies 1.86 Å from the nearest site, which is one of Nb.", "guest's nearest atoms' distances, Å": {"Nb": [2.16, 2.16, 2.16, 2.16]}, "guest's Bader charge, e": -1.39, "guest's Bader volume, Å³": 11.8, "quanta of the guest's vibrations across the path, meV": [78, 78], "relaxation volume, Å³": 11.2, "strain energy of the fixed cell, eV": 0.03, "atoms around the guest (x y z from it, Å)": "Nb 0.00 -0.88 -1.97; Nb -1.97 0.88 0.00; Nb 0.00 -0.88 1.97; Nb 1.97 0.88 0.00; Nb 1.63 -2.36 0.00; Nb 0.00 2.36 -1.63; Nb 0.00 2.36 1.63; Nb -1.63 -2.36 0.00"}, "path": {"about": "These hops can be repeated without end, with any steps between forms that differ by under 0.35 Å, which are taken to have no barrier and aren't listed. Energies here are r²SCAN's with the quicker settings, which can be 0.1 eV or more off, over form A, which is the lowest. A form with no energy wasn't fully relaxed in DFT, and its shape may be a learned potential's.", "forms": {"A": {"energy, eV": 0.0, "form": "The guest lies 1.66 Å from the nearest site, which is one of Nb.", "guest's nearest atoms' distances, Å": {"Nb": [2.14, 2.14, 2.29, 2.29, 2.29, 2.29]}}}, "hops": [{"from": "A", "to": "A", "in which": "the guest moves 1.66 Å", "top, eV": 0.88}]}, "run_times": ["a perfect crystal, relaxed in r²SCAN in VASP, 4 runs (1 to 12 atoms): 56 to 417 s each on 32 vCPUs (AMD EPYC, Intel Xeon).", "a perfect crystal, relaxed in PBEsol in VASP, 3 runs (1 to 12 atoms): 35 to 209 s each on 32 vCPUs (AMD EPYC, Intel Xeon).", "a perfect crystal, relaxed in RPBE in VASP, 3 runs (1 to 12 atoms): 41 to 324 s each on 32 vCPUs (AMD EPYC).", "a perfect crystal, relaxed in r²SCAN+rVV10 in VASP, 3 runs (1 to 12 atoms): 99 to 400 s each on 32 vCPUs (AMD EPYC, Intel Xeon).", "a reference gas, relaxed in r²SCAN in VASP, with its vibrations, 2 runs (2 to 8 atoms): 197 to 926 s each on 16 vCPUs (AMD EPYC).", "a reference gas, relaxed in PBEsol in VASP, with its vibrations, 2 runs (2 to 8 atoms): 195 to 347 s each on 16 vCPUs (AMD EPYC).", "a reference gas, relaxed in RPBE in VASP, with its vibrations, 2 runs (2 to 8 atoms): 90 to 338 s each on 16 vCPUs (AMD EPYC).", "a reference gas, relaxed in r²SCAN+rVV10 in VASP, with its vibrations, 2 runs (2 to 8 atoms): 550 to 2,376 s each on 16 vCPUs (AMD EPYC).", "single points in r²SCAN and r²SCAN+rVV10 in VASP, with Bader charges by critic2, and r²SCAN's levels on the fine mesh, 3 runs (108 to 109 atoms): 7,470 to 13,766 s each on 32 vCPUs (AMD EPYC).", "a PBEsol single point in VASP, on the coarse mesh, 3 runs (108 to 109 atoms): 2,304 to 3,103 s each on 16 vCPUs (AMD EPYC).", "a RPBE single point in VASP, on the coarse mesh, 3 runs (108 to 109 atoms): 2,026 to 2,525 s each on 16 vCPUs (AMD EPYC).", "a search for forms and paths with the learned potential PET-OMat-S 1.0, which only proposes structures (109 atoms): 388 s on 8 vCPUs (AMD EPYC).", "a search for forms and paths with the learned potential PET-MAD-S 1.6, which only proposes structures (109 atoms): 407 s on 8 vCPUs (AMD EPYC).", "the choice of the next runs, with any further paths from the learned potential PET-OMat-S 1.0, 3 runs: 2 to 3 s each on 4 vCPUs (AMD EPYC).", "a r²SCAN single point in VASP, to screen a proposed structure, 5 runs (109 atoms): 3,002 to 7,318 s each on 16 vCPUs (AMD EPYC).", "a r²SCAN relaxation in VASP, with the guest's force constants (109 atoms): 6,095 s on 32 vCPUs (AMD EPYC).", "a r²SCAN search for a saddle in VASP, with the guest's force constants and a descent to its ends (109 atoms): 7,400 s on 32 vCPUs (AMD EPYC).", "PBEsol single points in VASP, with and without spin, 2 runs (109 atoms): 4,412 to 6,803 s each on 16 vCPUs (AMD EPYC, Intel Xeon)."]}